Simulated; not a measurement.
{"material": "Pnma TiSi(001) on P6₃/mmc MnTe(11-20)", "family": "metals on semiconductors and insulators", "design": {"substrate": "MnTe", "film": "TiSi", "fit": 1}, "method": "One abrupt interface between two stoichiometric slabs in vacuum, at 0 K, with the film strained to the substrate. Indices are on the axes of each space group's standard setting. Each crystal was relaxed beforehand in r²SCAN+rVV10 in VASP. The learned potential PET-MAD ranked its faces and endings, and with D3 chose the arrangement, and but for magnetic metals and some other magnets set the film's thinning and inner displacements and each slab's far face, which DFT holds as they are. r²SCAN+rVV10 in our DFT code (PAW, 480 eV, dipole correction) relaxed up to 6 Å on each side of the interface, and the same atoms of each slab alone, for up to three pairs of endings. The values are those of the pair with the highest work of separation less the cost of its two cuts, which is the potential's less what the bare slabs gain in DFT. Band edges are those of the unstrained bulk crystals in HSE06, plus any spin–orbit shift from r²SCAN in VASP, lined up by the atoms' potentials in each slab's middle, and followed to the interface along any field there.", "check_against_measurements": {"summary": "The barriers were compared with published measurements on 249 pairs, whatever face was measured and with a pair's two barriers related by its measured gap, and were 0.45 eV off for electrons and 0.53 for holes (root mean square), with the largest misses on wide gaps. Their differences between two substrates under one metal beat predicting none, though for electrons only narrowly without the gaps of over 5 eV, but those between two metals on one substrate didn't: they were 0.44 eV off against 0.38, though 70% of those measured at 0.2 eV or more had the right sign. The works were compared with those of 62 pairs, mostly from liquid drops on ceramics or glass and then raised by 28% (the median by which the solid metals' calculated surface energies exceed their liquids' measured surface tensions), and were 0.76 J/m² too high on average, most of all on nitrides, SiC and diamond, and their differences were worse than predicting none (1.04 against 0.54 J/m²). The dipole is unchecked. Where two metals' barriers were calculated to differ by 0.65 eV or more, the measured difference was typically a third of that, so a ranking of metals is the calculation's, and may not hold in real contacts. The 25 electron barriers that were calculated at 0.6 eV or less, with 1.5 eV or more for holes, were 0.5 eV too low on average. About a fifth of the library was added after this comparison: most of its magnets, ordered alloys and semimetals, every crystal of over 24 atoms, and those with Pr, Nd or a noble gas. Eleven electron barriers with those metals, seven of them Cr's, were then 0.77 eV off, or 0.43 without Cr on BN, which was 2.2 eV too low. Three more were stopped unfinished.", "properties": {"electron barrier": {"bar": "missed, with an error in a change of substrate of 0.63 eV, against a bar of 0.40 and 1.31 for predicting no change", "least_change_taken_as_resolved": "0.65 eV"}, "hole barrier": {"bar": "missed, with an error in a change of substrate of 0.80 eV, against a bar of 0.40 and 1.71 for predicting no change", "least_change_taken_as_resolved": "0.8 eV"}}, "failed": {"a barrier's change between two metals on one substrate": "an error of 0.44 eV, against a bar of 0.40 and 0.38 for predicting no change", "work of separation": "an error in a change of 1.04 J/m², against a bar of 0.45 and 0.54 for predicting no change"}}, "known_limit": "Against measurements of liquid metals on crystals with a gap, this method's works of separation did worse than predicting no change. They are those of ideal, clean faces, and can be many times the measured ones, above all on diamond, SiC and nitrides.", "warnings": ["HSE06 can miss a magnet's gap by over 1 eV. It makes those of iron(III)'s and chromium(III)'s oxides too wide, and those of manganese(II)'s compounds too narrow.", "Nothing tests how far the two crystals would react in time, or whether this interface could be grown. Other faces, endings or oxygen contents can give very different values."], "caution": "Some of these results are doubtful; see the notes after them.", "substrate": {"formula": "MnTe", "space_group": "P6_3/mmc", "lattice_lengths_A": [4.113, 4.113, 6.571], "face": "(11-20)", "cells_in_the_ending": 1, "outer_planes_before_relaxing": "Mn₂Te₂, Mn₂Te₂ at 2.1 Å", "on_the_relaxed_bare_face": "each element's outermost atom lies at a depth of 0.0 Å for Te and 0.7 Å for Mn", "space_group_note": "The group is that without the spins. The cell was relaxed in a magnetic order of lower symmetry.", "hse06_gap_eV": 1.07, "r2scan_rvv10_gap_without_spin_orbit_coupling_eV": 0.75, "spin_orbit_coupling_included": true, "bare_ionisation_energy_eV": 5.0, "bare_electron_affinity_eV": 3.94}, "film": {"formula": "TiSi", "space_group": "Pnma", "lattice_lengths_A": [6.5, 3.627, 4.988], "face": "(001)", "cells_in_the_ending": 1, "outer_planes_before_relaxing": "TiSi, TiSi at 1.2 Å, TiSi at 2.5 Å", "on_the_relaxed_bare_face": "each element's outermost atom lies at a depth of 0.0 Å for Si and 0.1 Å for Ti", "note": "The lattice lengths are the unstrained crystal's, and the bare levels the strained film's.", "bare_work_function_eV": 4.05}, "fit": "2 cells of TiSi(001) on 1 of MnTe(11-20), with [100] along [0001], in 46.8 Å² and 84 atoms; the film is strained by +1.1% and −1.8% in the plane and +0.3% along its normal", "values": {"electron_barrier_eV": 0.76, "hole_barrier_eV": 0.31, "work_of_separation_J_per_m2": 1.18, "shortest_distance_across_A": 2.61, "interface_dipole_eV": -0.64}, "standard_errors": {}, "definitions": {"electron_barrier_eV": "The substrate's conduction edge less the Fermi level.", "hole_barrier_eV": "The Fermi level less the substrate's valence edge.", "work_of_separation_J_per_m2": "The energy to part the interface into two relaxed slabs, with the film still strained.", "shortest_distance_across_A": "The shortest distance between an atom of the substrate and one of the film.", "interface_dipole_eV": "How far joining raises the film's levels against the substrate's, from where a common vacuum level puts them."}, "search": ["the learned potential PET-MAD, with D3's dispersion, relaxed 32 placings, and has a work of separation of 1.12 J/m² for this one", "MnTe ends, before relaxing and in one cell of its face, in Mn₂Te₂, Mn₂Te₂ at 2.1 Å", "TiSi ends, before relaxing and in one cell of its face, in TiSi, TiSi at 1.2 Å, TiSi at 2.5 Å", "the potential has no spin, and was given Mg in place of Mn"], "other_endings": [], "bonding": "shortest distance across 2.61 Å (Si–Te, the film's atom first); contacts within 1.17 times their covalent radii and 0.7 Å of both atoms' shortest: Si–Te 2.1 per nm² at 2.61 Å, Si–Mn 4.3 per nm² at 2.68–2.81 Å, Ti–Mn 8.5 per nm² at 2.72–3.30 Å, Ti–Te 8.5 per nm² at 2.85–3.31 Å", "magnetism": ["bulk MnTe is antiferromagnetic, with 4.3 µB on Mn, which came lowest from 6 collinear starts in VASP's r²SCAN before it was relaxed, by 33 meV for each magnetic atom; longer and non-collinear orders weren't tried, and the real crystal's may differ", "in our DFT code's spheres, which differ from VASP's, its magnetic atoms nearest the interface have 4.0 to 4.3 µB on Mn, against 4.3 µB on Mn at the bare face; inside the slab they have 4.4 µB on Mn", "MnTe's cells are counted as magnetic ones, and its slab's moments needn't cancel", "MnTe's spin–orbit shifts are for one arbitrary direction of its spins", "with spins started as in the bulk, the joined cell has −1.0 µB, and its parts 0.0"], "moments_of_the_structures_atoms_bohr_magnetons": [4.36, -4.36, 0.0, -0.0, 4.42, -4.42, 0.0, 0.0, 4.37, -4.37, 0.0, -0.0, 4.38, -4.38, 0.0, -0.0, 4.35, -4.35, 0.0, -0.0, 4.35, -4.35, 0.0, -0.0, 4.35, -4.35, 0.0, 0.0, 4.36, -4.36, 0.0, -0.0, 4.38, -4.35, 0.0, -0.0, 4.29, -4.35, 0.01, 0.01, 4.05, -4.27, -0.01, -0.03, 0.01, 0.0, 0.0, 0.01, -0.01, 0.0, 0.0, -0.01, 0.0, 0.0, -0.0, 0.01, -0.02, -0.0, 0.0, -0.03, 0.07, 0.0, 0.01, -0.36, -0.01, 0.0, 0.0, 0.01, -0.0, 0.0, 0.0, -0.01, 0.01, -0.0, -0.0, 0.01, -0.01, 0.0, 0.0, 0.01, 0.0, 0.0, 0.01, -0.19], "structure": {"cell_A": [[6.571, 0.0, 0.0], [0.0, 7.123, 0.0], [0.0, 0.0, 48.0]], "symbols": "Mn Mn Te Te Mn Mn Te Te Mn Mn Te Te Mn Mn Te Te Mn Mn Te Te Mn Mn Te Te Mn Mn Te Te Mn Mn Te Te Mn Mn Te Te Mn Mn Te Te Mn Mn Te Te Ti Si Si Ti Ti Si Si Ti Ti Si Si Ti Ti Si Si Ti Ti Si Si Ti Ti Si Si Ti Ti Si Si Ti Ti Si Si Ti Ti Si Si Ti Ti Si Si Ti", "substrate_atoms": 44, "positions_from_the_learned_potential_A": [[6.57, 0.0, 7.48], [3.28, 0.0, 7.49], [4.93, 4.98, 6.73], [1.64, 2.15, 6.73], [6.56, 3.57, 8.9], [3.28, 3.56, 8.9], [4.93, 1.29, 9.33], [1.64, 5.83, 9.33], [6.57, 0.0, 11.44], [3.28, 0.0, 11.44], [4.93, 4.75, 11.27], [1.64, 2.37, 11.27], [0.0, 3.56, 13.48], [3.29, 3.56, 13.48], [4.93, 1.19, 13.48], [1.64, 5.94, 13.48], [0.0, 0.0, 15.53], [3.29, 0.0, 15.53], [4.93, 4.75, 15.53], [1.64, 2.37, 15.53], [0.0, 3.56, 17.59], [3.29, 3.56, 17.59], [4.93, 1.19, 17.59], [1.64, 5.94, 17.59], [0.0, 0.0, 19.64], [3.29, 0.0, 19.64], [4.93, 4.75, 19.64], [1.64, 2.37, 19.64], [0.0, 3.56, 21.7], [3.29, 3.56, 21.7], [4.93, 1.19, 21.7], [1.64, 5.94, 21.7], [6.54, 0.04, 23.81], [3.26, 7.06, 23.82], [4.94, 4.75, 23.85], [1.7, 2.36, 23.82], [0.08, 3.46, 25.8], [3.27, 3.61, 26.0], [4.83, 1.24, 25.86], [1.63, 5.93, 26.04], [6.2, 0.41, 27.99], [2.43, 6.6, 28.69], [5.26, 4.6, 28.05], [1.74, 2.34, 28.32], [2.6, 6.13, 41.16], [0.89, 0.78, 41.27], [4.27, 0.79, 40.33], [6.12, 6.13, 40.1], [1.85, 0.78, 38.82], [3.69, 6.13, 38.77], [0.39, 6.12, 37.7], [5.13, 0.78, 37.64], [2.81, 6.13, 36.36], [0.98, 0.78, 36.27], [4.26, 0.78, 35.23], [6.08, 6.12, 35.16], [1.85, 0.8, 33.87], [3.67, 6.12, 33.82], [0.41, 6.13, 32.78], [5.13, 0.78, 32.68], [2.84, 6.21, 31.47], [0.92, 0.74, 31.2], [4.33, 0.8, 30.2], [5.96, 6.03, 30.38], [2.6, 2.57, 41.16], [0.89, 4.35, 41.27], [4.27, 4.35, 40.33], [6.12, 2.56, 40.1], [1.85, 4.34, 38.82], [3.69, 2.57, 38.77], [0.39, 2.56, 37.7], [5.13, 4.34, 37.64], [2.81, 2.57, 36.36], [0.98, 4.34, 36.27], [4.26, 4.34, 35.23], [6.09, 2.56, 35.13], [1.85, 4.33, 33.88], [3.67, 2.57, 33.75], [0.4, 2.56, 32.7], [5.15, 4.36, 32.66], [2.77, 2.47, 31.27], [1.05, 4.38, 31.27], [4.0, 4.36, 30.32], [6.06, 2.68, 30.18]], "relaxed_positions_A": [[6.57, 0.0, 7.48], [3.28, 0.0, 7.49], [4.93, 4.98, 6.73], [1.64, 2.15, 6.73], [6.56, 3.57, 8.9], [3.28, 3.56, 8.9], [4.93, 1.29, 9.33], [1.64, 5.83, 9.33], [6.57, 0.0, 11.44], [3.28, 0.0, 11.44], [4.93, 4.75, 11.27], [1.64, 2.37, 11.27], [0.0, 3.56, 13.48], [3.29, 3.56, 13.48], [4.93, 1.19, 13.48], [1.64, 5.94, 13.48], [0.0, 0.0, 15.53], [3.29, 0.0, 15.53], [4.93, 4.75, 15.53], [1.64, 2.37, 15.53], [0.0, 3.56, 17.59], [3.29, 3.56, 17.59], [4.93, 1.19, 17.59], [1.64, 5.94, 17.59], [0.0, 0.0, 19.64], [3.29, 0.0, 19.64], [4.93, 4.75, 19.64], [1.64, 2.37, 19.64], [0.0, 3.56, 21.7], [3.29, 3.56, 21.7], [4.93, 1.19, 21.7], [1.64, 5.94, 21.7], [6.57, -0.0, 23.82], [3.28, 7.07, 23.84], [4.94, 4.76, 23.81], [1.68, 2.35, 23.77], [0.13, 3.52, 25.77], [3.26, 3.58, 25.91], [4.88, 1.28, 25.8], [1.67, 5.93, 26.0], [6.13, 0.36, 27.97], [2.24, 6.74, 28.76], [5.2, 4.66, 27.89], [1.6, 2.31, 28.17], [2.62, 6.13, 41.12], [0.91, 0.78, 41.23], [4.28, 0.78, 40.29], [6.13, 6.12, 40.06], [1.87, 0.78, 38.78], [3.71, 6.12, 38.73], [0.4, 6.12, 37.66], [5.15, 0.78, 37.6], [2.82, 6.13, 36.32], [0.99, 0.78, 36.23], [4.28, 0.78, 35.19], [6.11, 6.12, 35.1], [1.85, 0.79, 33.81], [3.7, 6.12, 33.76], [0.42, 6.12, 32.7], [5.14, 0.78, 32.58], [2.86, 6.19, 31.41], [0.94, 0.74, 31.13], [4.29, 0.76, 30.05], [5.97, 6.04, 30.27], [2.62, 2.56, 41.12], [0.91, 4.34, 41.23], [4.28, 4.34, 40.29], [6.13, 2.56, 40.06], [1.87, 4.34, 38.78], [3.71, 2.56, 38.73], [0.4, 2.56, 37.66], [5.15, 4.34, 37.6], [2.82, 2.57, 36.32], [0.99, 4.34, 36.23], [4.28, 4.34, 35.19], [6.12, 2.56, 35.09], [1.85, 4.33, 33.82], [3.69, 2.56, 33.7], [0.42, 2.56, 32.64], [5.16, 4.35, 32.58], [2.8, 2.48, 31.25], [1.05, 4.35, 31.15], [4.02, 4.34, 30.2], [6.04, 2.63, 30.1]], "largest_force_eV_per_A": 0.077}, "notes_on_the_results": {"warnings": ["The joined cell has rearranged, moving an atom of Mn in MnTe by 1.4 Å, and another search could end elsewhere."]}, "run_times": ["structure search with the learned potential PET-MAD and D3 (84 atoms): 163 s on 16 vCPUs (AMD EPYC).", "r²SCAN+rVV10 potentials and edges of a bulk crystal in our DFT code (4 atoms): 6 s on 16 vCPUs (AMD EPYC).", "HSE06 band edges of a bulk crystal in our DFT code (4 atoms): 14 s on 16 vCPUs (AMD EPYC).", "r²SCAN+rVV10 relaxation of a slab in our DFT code, 3 runs (40 to 84 atoms): 59 to 1,674 s each on 16 vCPUs (AMD EPYC, Intel Xeon).", "r²SCAN+rVV10 single point of a slab in our DFT code (84 atoms): 296 s on 60 vCPUs (Intel Xeon).", "r²SCAN+rVV10 single point of a slab in our DFT code, 2 runs (40 to 44 atoms): 74 to 183 s each on 16 vCPUs (AMD EPYC, Intel Xeon)."]}